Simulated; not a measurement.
{"property": "how strain changes a point defect's energies", "host": "zinc-blende AlAs", "formula": "AlAs", "defect": "C on a site of As paired with O on a site of As", "symbol": "C_As–O_As", "method": "Plane-wave PAW DFT, in a supercell of 256 sites with one k-point away from Γ, Gaussian smearing of 0.01 eV and no symmetry, at 0 K and without vibrations, dispersion or spin–orbit coupling. Each charge starts from its own lowest site, structure and spin, which a search of many sites, rebonded shapes and random moves had found in r²SCAN and HSE06, without strain and with an older build. HSE06 relaxed the atoms to 0.005 eV/Å without strain, and to 0.01 at each strain of the series. DD-r²SCAN and r²SCAN each moved the atoms again, without strain. Each method has its own lattice and elastic constants, and its cutoff's middle is 510 eV in HSE06, 570 eV in DD-r²SCAN and 570 eV in r²SCAN. DD-r²SCAN is a dielectric-dependent global hybrid on r²SCAN, whose 12.1% of exact exchange is the inverse of r²SCAN's optical permittivity. G₀W₀ gives only the slope of the host's gap, on r²SCAN's orbitals and lattice and among 6×6×6 k-points. Each relaxed cell was searched for lower electronic states. A strained one starts from the unstrained structure and magnetic order, so another form may come lower under strain. Dipoles come from the stress less the perfect supercell's, averaged over the defect's own symmetry. Charged formation energies have Kumagai and Oba's correction, with r²SCAN's static permittivity and its slope in the strain. Their dipoles take the band edge's own slope, in place of the program's estimated offset.", "known_error": "Against measurements, and as a share of their mean size, HSE06 missed the volumes of 12 dopants in Si, Ge, GaAs and diamond by 20% on average, the pressure shifts of 16 levels in Si, Ge, GaAs and InP by 19%, and the traceless dipoles of 6 defects in Si and diamond by 26%, with every clear sign right. Most of those levels' shifts are largely the band's own. No other host was checked, and so no oxide or nitride.", "definitions": "Strain and stress are positive in tension. The conventional cell's a lies along x and its b in the plane of x and y, and tensors are listed as xx, yy, zz, yz, xz and xy. The elastic dipole is minus the formation energy's slope in the strain, with the atoms' chemical potentials fixed. The relaxation volume is that energy's slope in the pressure, where 1 Å³ is 6.24 meV/GPa. It's the crystal's change of volume at a fixed number of sites. An atom's listed neighbours are only its nearest, and may leave out bonds that are over about a tenth longer. A charged defect's values depend on where its electrons go, and have the Fermi level tied to the valence band's top unless they name the conduction band. Where a strain splits either edge, dipoles and slopes take its mean, while the series takes the highest valence state and the lowest conduction one. Under biaxial strain the crystal is a film on the named plane with a free face, and under uniaxial stress a bar along the named direction with free sides, both by linear elasticity. Slopes are for the printed orientation under each equivalent plane or direction. The series takes at each sign the one that lowers the energy most, as if the defect could turn. Each charge is oriented and turned by itself, so the difference of two charges' printed slopes needn't be a level's.", "notes": ["At the charge -2: In the search this pair lay above its separated parts at every Fermi level, so it isn't bound, and would last only while they can't move."], "host_crystal": {"space_group": "F-43m", "a_b_c_Å": {"HSE06": [5.682, 5.682, 5.682], "DD-r²SCAN": [5.667, 5.667, 5.667], "r²SCAN": [5.679, 5.679, 5.679]}, "volume_per_atom_Å3": {"HSE06": 22.94, "DD-r²SCAN": 22.76, "r²SCAN": 22.89}, "bulk_modulus_GPa": {"HSE06": 76, "DD-r²SCAN": 78, "r²SCAN": 76}, "elastic_constants_in_HSE06_GPa": {"C11": 116, "C12": 55, "C44": 57}, "band_gap_eV": {"HSE06": 2.09, "DD-r²SCAN": 2.34, "r²SCAN": 1.81}, "gap_under_pressure_meV_per_GPa": {"HSE06": -20.7, "DD-r²SCAN": -18.4, "r²SCAN": -19.6, "G₀W₀": -13.2}, "dipole_to_add_per_unit_charge_for_the_conduction_band_in_HSE06_eV": [-1.6, -1.6, -1.6, 0.0, 0.0, 0.0]}, "states": [{"charge": 0, "net_spin_μB": 0, "structure_in_HSE06": {"point_group_within_0.04_Å": "m", "in_words": "One C has 4 Al at 1.94 to 2.03 Å, and lies on a site of As, which in the perfect crystal has 4 neighbours at a mean 2.46 Å. One O has 3 Al at 1.91 to 1.93 Å, and lies 0.60 Å from a site of As, which in the perfect crystal has 4 neighbours at a mean 2.46 Å. The host's other largest moves are Al by 0.81 Å, Al by 0.46 Å, Al by 0.46 Å and Al by 0.42 Å.", "nearest_atoms_Å": ["C -0.19 1.64 -1.64", "O 0.19 -1.64 1.64", "Al -1.21 -2.56 2.56", "Al 1.12 -2.55 0.22", "Al 1.12 -0.22 2.55", "Al -1.62 0.70 -0.70", "Al 0.98 2.74 -0.40", "Al 0.98 0.40 -2.74", "Al -1.32 2.83 -2.83"]}, "Bader_charges_and_volumes_in_HSE06": "C -2.92 e and 27.6 Å³; O -1.78 e and 20.8 Å³; the perfect host's Al +2.07 e and 7.4 Å³; the perfect host's As -2.07 e and 38.5 Å³", "elastic_dipole_eV": {"HSE06": [-24.9, -21.8, -21.8, -6.2, 4.2, -4.2], "DD-r²SCAN": [-25.3, -22.1, -22.1, -6.2, 4.2, -4.2], "r²SCAN": [-24.6, -21.5, -21.5, -6.0, 4.1, -4.1]}, "relaxation_volume_Å3": {"HSE06": -48.4, "DD-r²SCAN": -47.5, "r²SCAN": -47.7}, "slopes_of_the_formation_energy": {"meV_per_%_of_biaxial_strain": {"(0 0 1), (0 1 0)": {"HSE06": 260, "DD-r²SCAN": 264, "r²SCAN": 257}, "(1 0 0)": {"HSE06": 199, "DD-r²SCAN": 201, "r²SCAN": 196}}, "meV_per_%_of_strain_under_uniaxial_stress": {"[1 1 0], [1 0 -1]": {"HSE06": 170, "DD-r²SCAN": 173, "r²SCAN": 168}, "[1 -1 0], [1 0 1]": {"HSE06": 84, "DD-r²SCAN": 87, "r²SCAN": 85}, "[0 1 1]": {"HSE06": 160, "DD-r²SCAN": 162, "r²SCAN": 158}, "[0 1 -1]": {"HSE06": 34, "DD-r²SCAN": 36, "r²SCAN": 35}}}}, {"charge": -2, "net_spin_μB": 0, "structure_in_HSE06": {"point_group_within_0.04_Å": "1", "in_words": "One O has 3 Al at 1.84 to 1.97 Å, and lies 0.99 Å from a site of As, which in the perfect crystal has 4 neighbours at a mean 2.46 Å. One C has 4 Al at 2.00 to 2.02 Å, and lies on a site of As, which in the perfect crystal has 4 neighbours at a mean 2.46 Å. The host's other largest moves are Al by 0.94 Å, Al by 0.63 Å, Al by 0.47 Å and Al by 0.46 Å.", "nearest_atoms_Å": ["O 1.03 0.13 -1.20", "C -1.03 -0.13 1.20", "Al 0.38 1.05 -2.65", "Al 0.15 -1.07 -0.10", "Al 2.91 0.60 -0.80", "Al -2.15 -1.32 2.36", "Al -2.22 1.03 0.08", "Al 0.19 1.02 2.32", "Al 3.43 -1.28 -2.76"]}, "Bader_charges_and_volumes_in_HSE06": "O -1.81 e and 17.9 Å³; C -2.91 e and 26.5 Å³", "elastic_dipole_eV": {"HSE06": [-18.8, -27.9, -27.7, 0.3, -4.8, -4.7], "DD-r²SCAN": [-18.7, -27.9, -27.8, 0.3, -5.0, -4.9], "r²SCAN": [-18.2, -27.3, -27.1, 0.3, -4.8, -4.7]}, "relaxation_volume_Å3": {"HSE06": -52.6, "DD-r²SCAN": -50.9, "r²SCAN": -51.3}, "relaxation_volume_with_the_Fermi_level_at_the_conduction_band_Å3": {"HSE06": -46.0, "DD-r²SCAN": -45.0, "r²SCAN": -45.0}, "slopes_of_the_formation_energy": {"meV_per_%_of_biaxial_strain": {"(0 0 1)": {"HSE06": 204, "DD-r²SCAN": 202, "r²SCAN": 198}, "(0 1 0)": {"HSE06": 201, "DD-r²SCAN": 199, "r²SCAN": 195}, "(1 0 0)": {"HSE06": 377, "DD-r²SCAN": 380, "r²SCAN": 371}}, "meV_per_%_of_strain_under_uniaxial_stress": {"[1 1 0], [1 0 1]": {"HSE06": 147, "DD-r²SCAN": 149, "r²SCAN": 145}, "[1 -1 0]": {"HSE06": 52, "DD-r²SCAN": 49, "r²SCAN": 49}, "[1 0 -1]": {"HSE06": 49, "DD-r²SCAN": 47, "r²SCAN": 47}, "[0 1 1]": {"HSE06": 181, "DD-r²SCAN": 183, "r²SCAN": 180}, "[0 1 -1]": {"HSE06": 188, "DD-r²SCAN": 190, "r²SCAN": 185}}}}], "levels": [{"transition": "(0/-2)", "above_the_valence_band_eV": {"HSE06": 1.81, "DD-r²SCAN": 1.93, "r²SCAN": 1.59}, "growth_of_its_distance_from_the_valence_band_meV_per_GPa": {"HSE06": -13, "DD-r²SCAN": -11, "r²SCAN": -11}, "growth_of_its_distance_from_the_conduction_band_meV_per_GPa": {"HSE06": -8, "DD-r²SCAN": -8, "r²SCAN": -8}}], "agreement_of_the_methods": "Each of the defect's volumes and slopes has 3 methods. Of the 19 that aren't close to zero, they agree on every sign, and their range is a median 3% of the largest size. They agree on the order of the charges' volumes.", "series_in_HSE06": {"hydrostatic_pressure": {"volume_change_%": [-1.5, 0.0, 1.5], "pressure_GPa": [1.17, 0.0, -1.1], "band_gap_eV": [2.067, 2.091, 2.115], "charge_0": {"change_in_formation_energy_meV": [-351, 0, 335], "mean_distance_from_C_to_its_4_nearest_Al_Å": [1.996, 2.006, 2.015], "mean_distance_from_O_to_its_3_nearest_Al_Å": [1.914, 1.922, 1.93]}, "charge_-2": {"change_in_formation_energy_meV": [-383, 0, 364], "mean_distance_from_O_to_its_3_nearest_Al_Å": [1.881, 1.888, 1.896], "mean_distance_from_C_to_its_4_nearest_Al_Å": [1.996, 2.005, 2.014]}, "(0/-2)_above_the_valence_band_eV": [1.797, 1.813, 1.828]}, "biaxial_strain_on_(0 0 1)_unless_another_is_named": {"strain_%": [-2.0, -1.0, 0.0, 1.0, 2.0], "stress_GPa": [-2.53, -1.23, 0.0, 1.15, 2.24], "volume_change_per_unit_strain": 1.05, "band_gap_eV": [1.917, 2.006, 2.091, 1.98, 1.877], "rise_of_the_valence_top_beyond_its_mean_slope_meV": [78, 36, 0, 64, 128], "what_spin–orbit_coupling_would_add_to_that_rise_meV": [1, 0, 0, -26, -43], "charge_0": {"plane": ["(0 0 1)", "(0 0 1)", null, "(1 0 0)", "(1 0 0)"], "change_in_formation_energy_meV": [-552, -268, 0, 193, 374], "mean_distance_from_C_to_its_4_nearest_Al_Å": [1.99, 1.998, 2.006, 2.01, 2.014], "mean_distance_from_O_to_its_3_nearest_Al_Å": [1.91, 1.916, 1.922, 1.927, 1.932]}, "charge_-2": {"plane": ["(1 0 0)", "(1 0 0)", null, "(0 1 0)", "(0 1 0)"], "change_in_formation_energy_meV": [-954, -461, 0, 68, 133], "mean_distance_from_O_to_its_3_nearest_Al_Å": [1.883, 1.886, 1.888, 1.894, 1.901], "mean_distance_from_C_to_its_4_nearest_Al_Å": [1.992, 1.998, 2.005, 2.011, 2.018]}, "(0/-2)_above_the_valence_band_eV": [1.612, 1.716, 1.813, 1.751, 1.692]}, "uniaxial_stress_along_[1 1 0]_unless_another_is_named": {"strain_%": [-1.0, 0.0, 1.0], "stress_GPa": [-1.19, 0.0, 1.14], "volume_change_per_unit_strain": 0.51, "band_gap_eV": [2.005, 2.091, 2.03], "rise_of_the_valence_top_beyond_its_mean_slope_meV": [62, 0, 31], "what_spin–orbit_coupling_would_add_to_that_rise_meV": [-24, 0, -2], "charge_0": {"direction": ["[1 1 0]", null, "[0 1 -1]"], "change_in_formation_energy_meV": [-172, 0, 31], "mean_distance_from_C_to_its_4_nearest_Al_Å": [2.002, 2.006, 2.007], "mean_distance_from_O_to_its_3_nearest_Al_Å": [1.917, 1.922, 1.922]}, "charge_-2": {"direction": ["[0 1 -1]", null, "[1 0 -1]"], "change_in_formation_energy_meV": [-314, 0, -14], "mean_distance_from_O_to_its_3_nearest_Al_Å": [1.885, 1.888, 1.889], "mean_distance_from_C_to_its_4_nearest_Al_Å": [2.002, 2.005, 2.008]}, "(0/-2)_above_the_valence_band_eV": [1.742, 1.813, 1.79]}}, "run_times": ["HSE06 relaxation and search for lower states of the perfect supercell, in the DFT code (256 atoms): 82 s on one H200.", "HSE06 relaxation and search for lower states, in the DFT code, 2 runs (256 atoms): 83 to 90 s each on one H200.", "HSE06 relaxations and searches for lower states under strain of the perfect supercell, in the DFT code, 6 runs (256 atoms): 155 to 293 s each on one H200.", "HSE06 relaxations and searches for lower states under strain of the perfect supercell, in the DFT code (256 atoms): 311 s on one H100.", "HSE06 relaxations and searches for lower states under strain, in the DFT code, 2 runs (256 atoms): 616 to 653 s each on one H200.", "DD-r²SCAN relaxation and search for lower states of the perfect supercell, in the DFT code (256 atoms): 118 s on one H200.", "DD-r²SCAN relaxation and search for lower states, in the DFT code, 2 runs (256 atoms): 118 to 130 s each on one H200.", "r²SCAN relaxation and search for lower states of the perfect supercell, in the DFT code (256 atoms): 209 s on 32 vCPUs (AMD EPYC).", "r²SCAN relaxation and search for lower states, in the DFT code, 2 runs (256 atoms): 335 to 360 s each on 32 vCPUs (AMD EPYC)."]}